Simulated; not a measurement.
{"property": "nucleation of a metal on a surface: a small cluster, flat against heaped", "metal": "Zn", "atoms": 2, "substrate": "bare α-Al₂O₃(0001)", "series": ["Zn clusters on bare α-Al₂O₃(0001), by the number of atoms", "Clusters of 2 atoms on bare α-Al₂O₃(0001), by the metal", "Clusters of 2 Zn atoms, by the substrate"], "slab": "The slab was cut from the bulk crystal, with 4 Al–O₃–Al layers, of which the lowest is held. Its back is bare and relaxed. Its cell has 140 atoms.", "method": "Plane-wave PAW DFT, with a dipole correction, a 2×2 k-mesh and 0.03 eV of Gaussian smearing, from which the energies are extrapolated to none. r²SCAN+rVV10 (cutoff 570 eV) chose the structures. PBEsol (510 eV) and rev-vdW-DF2 (510 eV) relaxed those again wherever they give a value, with no wider search. All are on r²SCAN+rVV10's lattice. HSE06+D3(BJ) (510 eV) gives single points on r²SCAN+rVV10's structures. In the DFT code each final energy had a search for lower electronic states with collinear spins, which doesn't try every magnetic order. There is no spin–orbit, zero-point or thermal term, and no vibrations were calculated. The free atom is in each method's lowest state, which needn't be the real atom's.", "search": "The learned potentials PET-MAD-S v1.6.0 and PET-OMat-S v1.0.0 (with D3) and a third one relaxed 350 random, grown and altered starts, and any that split or came within 4.3 Å of its periodic image was dropped. r²SCAN+rVV10 at 450 eV on a 1×1 k-mesh shifted off Γ began to relax 13 of their low structures, and went on with 7, of which 4 had the full settings. A potential also chose some of the relaxations' steps, but every structure here ends on DFT's own forces (at most 0.06 eV/Å, or 0.08 in the other relaxed methods).", "definitions": "A cluster is heaped if an atom sits on top of others, or stands over 1.2 Å above one and clearly further from the slab, so an upright one counts. Any other is called flat, and can be tilted, puckered or even three-dimensional. Either may be a saddle. One under which a bond of the slab has parted counts apart, as reacted. Reactions, alloying and defects weren't searched for. But for their difference, the energies are of the lower of flat and heaped, and a positive binding is a gain.", "known_errors": "This method missed our own marks against measurements. In r²SCAN+rVV10, dimers' binding on metals had a median error of 47% (0.09 eV; always guessing the measured median gives 34%), too strong in 6 of 14, with the right sign in 10 of 11 changes over 0.1 eV. Lone atoms' binding, nearly all on metals, had a median error of 26% (0.53 eV; always guessing the measured median gives 15%), too strong in 21 of 26, with the right sign in 48 of 62 changes over 0.1 eV. Whether the flat cluster of six is the lower gave the observed wetting in 50 of 59 pairs, and wrongly said 'wets' in 9 and 'does not wet' in 0, while guessing that metals alone are wetted gets 50. No nitride, silica or passivated face was among these. A search of twice the effort from another seed, on 25 random pairs of this sort, ended over 0.1 eV lower for 8 of 129 structures and as much higher for 1 (by at most 1.2 eV, or 11% of that one's binding against free atoms). It found 6 forms that the first hadn't, and missed 3. With a denser mesh (and a metal one layer thicker) or a wider sheet, the binding per atom of 12 clusters of four against free atoms moved by at most 0.09 eV (2%). Heaped less flat moved by at most 0.11 eV (10% of its mean size), but for one case whose new search missed the lowest heap, by 2.0 eV.", "doubts": ["Some of these results are doubtful; see the notes after them."], "energies_eV": {"binding per atom, against lone adatoms": {"r²SCAN+rVV10": 0.27, "PBEsol": 0.22, "rev-vdW-DF2": 0.04, "HSE06+D3(BJ)": 0.21}, "binding of the last atom, against a lone adatom": {"r²SCAN+rVV10": 0.54, "PBEsol": 0.45, "rev-vdW-DF2": 0.08, "HSE06+D3(BJ)": 0.42}, "energy per atom over the bulk metal": {"r²SCAN+rVV10": 1.04, "PBEsol": 1.07, "rev-vdW-DF2": 0.75}, "binding per atom, against free atoms": {"r²SCAN+rVV10": 0.65, "PBEsol": 0.51, "rev-vdW-DF2": 0.35, "HSE06+D3(BJ)": 0.58}}, "agreement_on_the_sign": {"binding per atom, against lone adatoms": "too close to tell, as a value is within 0.04 eV of zero"}, "changes_of_form": ["In rev-vdW-DF2 the heaped cluster became flat."], "structures_in_r²SCAN+rVV10": {"surface_cell_ang": [[12.58, 0.0], [-6.29, 10.89]], "flat": {"shape": "a line", "raised_atoms": 0, "distances_between_neighbours_ang": [2.44], "each_atom's_nearest_in_the_slab_ang": ["Al 2.47", "O 2.04"], "heights_over_the_clean_slab's_highest_atom_but_H_ang": [2.57, 1.79], "largest_move_of_a_slab_atom_but_H_ang": 0.65, "bader_charge_e": 0.08, "atoms'_Hirshfeld_moments_muB": [0.0, 0.0], "moment_of_the_cell_muB": 0.0, "highest_filled_and_lowest_empty_level_on_the_mesh_from_the_vacuum_eV": [-4.65, -2.11], "binding_within_the_cluster_lifted_off_and_frozen_eV": -0.09, "binding_of_that_frozen_cluster_to_the_slab_eV": 1.39, "distance_to_its_periodic_image_ang": 10.4, "atoms_from_its_middle_ang": ["Zn -0.87 0.77 0.39", "Zn 0.87 -0.77 -0.39"], "nearest_slab_atoms_ang": ["O 1.49 -0.97 -2.33", "Al -1.75 1.65 -1.74", "O -1.09 -1.38 -2.31", "O -0.21 1.04 -2.37", "Al 2.80 0.10 -2.83", "Al 0.02 -0.43 -3.50", "Al -0.85 -3.05 -2.18"]}, "heaped": {"shape": "a line", "raised_atoms": 1, "distances_between_neighbours_ang": [2.44], "each_atom's_nearest_in_the_slab_ang": ["O 4.06", "O 2.13, O 2.13, O 2.13"], "heights_over_the_clean_slab's_highest_atom_but_H_ang": [3.76, 1.38], "largest_move_of_a_slab_atom_but_H_ang": 0.63, "bader_charge_e": 0.74, "atoms'_Hirshfeld_moments_muB": [0.6, 0.3], "moment_of_the_cell_muB": 0.0, "highest_filled_and_lowest_empty_level_on_the_mesh_from_the_vacuum_eV": [-3.64, -2.79], "binding_within_the_cluster_lifted_off_and_frozen_eV": -0.09, "binding_of_that_frozen_cluster_to_the_slab_eV": -0.22, "distance_to_its_periodic_image_ang": 12.3, "atoms_from_its_middle_ang": ["Zn 0.11 0.25 1.19", "Zn -0.11 -0.25 -1.19"], "nearest_slab_atoms_ang": ["O 1.25 -0.78 -2.73", "O -0.36 1.20 -2.73", "O -1.26 -1.19 -2.72", "Al -0.12 -0.25 -3.98", "Al -1.92 1.87 -3.04", "Al 2.62 0.24 -3.07", "Al -1.07 -2.89 -3.06"]}}, "states_in_HSE06+D3(BJ)": {"flat": {"moment_of_the_cell_muB": 0.0, "highest_filled_and_lowest_empty_level_on_the_mesh_from_the_vacuum_eV": [-4.72, -1.84]}, "heaped": {"moment_of_the_cell_muB": 0.0, "highest_filled_and_lowest_empty_level_on_the_mesh_from_the_vacuum_eV": [-3.92, -2.63]}, "clean slab": {"band_edges_from_the_vacuum_on_a_3x3_mesh_through_Gamma_eV": [-7.36, -1.19]}}, "lone_adatom": {"binding_against_the_free_atom_eV": {"r²SCAN+rVV10": 0.38, "PBEsol": 0.29, "rev-vdW-DF2": 0.31, "HSE06+D3(BJ)": 0.37}, "in_r²SCAN+rVV10": {"each_atom's_nearest_in_the_slab_ang": ["Al 2.66, O 2.73, O 2.78"], "heights_over_the_clean_slab's_highest_atom_but_H_ang": [2.24], "largest_move_of_a_slab_atom_but_H_ang": 0.23, "bader_charge_e": 0.04, "atoms'_Hirshfeld_moments_muB": [0.0], "moment_of_the_cell_muB": 0.0, "highest_filled_and_lowest_empty_level_on_the_mesh_from_the_vacuum_eV": [-5.87, -2.45]}}, "free_atom's_unpaired_electrons": {"r²SCAN+rVV10": 0.0, "PBEsol": 0.0, "rev-vdW-DF2": 0.0, "HSE06+D3(BJ)": 0.0}, "bulk_metal_cohesive_energy_eV": {"r²SCAN+rVV10": 1.69, "PBEsol": 1.58, "rev-vdW-DF2": 1.1}, "clean_slab_in_r²SCAN+rVV10": {"band_edges_from_the_vacuum_on_a_3x3_mesh_through_Gamma_eV": [-6.64, -1.28]}, "notes_on_the_results": {"doubts": ["Under the heaped cluster, a slab atom over 4.5 Å away moved by 0.6 Å, so its energy may include a change of the surface itself.", "With 2 Zn, a heaped structure that was about 1.0 eV lower on the rough settings didn't keep that form as it was relaxed further. So the heaped one that is left lies high, and the energies that would rest on it are left out.", "The program questioned the state or energy of the lone adatom in HSE06+D3(BJ) (dispersion_reference_change)."]}, "run_times": ["relaxations with a learned potential, and not DFT, 5 runs (141 to 142 atoms): 1 to 12 s each on one shared H100.", "search for a cluster's structures on the learned potential PET-MAD-S v1.6.0, 2 runs (141 to 142 atoms): 226 to 1,248 s each on 8 vCPUs (AMD EPYC, Intel Xeon).", "search for a cluster's structures on the learned potential PET-OMat-S v1.0.0, 2 runs (141 to 142 atoms): 202 to 585 s each on 8 vCPUs (AMD EPYC).", "r²SCAN+rVV10 points of a first look at a cluster, in the DFT code, 6 runs (141 to 142 atoms): 51 to 331 s each on 8 vCPUs (AMD EPYC, AMD EPYC 9755, Intel Xeon).", "r²SCAN+rVV10 points of a first look at a cluster (first steps chosen on PET-MAD-S v1.6.0, corrected to them), in the DFT code, 8 runs (141 to 142 atoms): 55 to 290 s each on 8 vCPUs (AMD EPYC, AMD EPYC 9755, Intel Xeon).", "r²SCAN+rVV10 points of a first look at a cluster (first steps chosen on PET-OMat-S v1.0.0, corrected to them), in the DFT code, 6 runs (141 to 142 atoms): 71 to 206 s each on 8 vCPUs (AMD EPYC, AMD EPYC 9755, Intel Xeon).", "r²SCAN+rVV10 points that relax a cluster (first steps chosen on PET-OMat-S v1.0.0, corrected to them), in the DFT code, 3 runs (141 to 142 atoms): 35 to 112 s each on 8 vCPUs (AMD EPYC, AMD EPYC 9755, Intel Xeon).", "r²SCAN+rVV10 points that relax a cluster, in the DFT code, 3 runs (142 atoms): 56 to 113 s each on 8 vCPUs (AMD EPYC, AMD EPYC 9755).", "r²SCAN+rVV10 points that relax a cluster (first steps chosen on PET-MAD-S v1.6.0, corrected to them), in the DFT code, 4 runs (141 to 142 atoms): 56 to 399 s each on 8 vCPUs (AMD EPYC, AMD EPYC 9755, Intel Xeon).", "r²SCAN+rVV10 points that relax a cluster, with the search for lower states (first steps chosen on PET-OMat-S v1.0.0, corrected to them), in the DFT code (142 atoms): 304 s on 16 vCPUs (AMD EPYC).", "r²SCAN+rVV10 points that relax a cluster, with the search for lower states, in the DFT code, 3 runs (142 atoms): 580 to 1,150 s each on 16 vCPUs (Intel Xeon).", "r²SCAN+rVV10 points that relax a cluster, with the search for lower states (first steps chosen on PET-MAD-S v1.6.0, corrected to them), in the DFT code, 3 runs (141 to 142 atoms): 526 to 1,489 s each on 16 vCPUs (Intel Xeon, Intel Xeon 6975P-C).", "PBEsol points that relax a cluster, with the search for lower states, in the DFT code (142 atoms): 253 s on 16 vCPUs (Intel Xeon).", "rev-vdW-DF2 points that relax a cluster, with the search for lower states, in the DFT code (142 atoms): 267 s on 16 vCPUs (AMD EPYC).", "HSE06+D3(BJ) single point of a cluster on its slab, with the search for lower states, in the DFT code, 3 runs (141 to 142 atoms): 914 to 3,131 s each on 32 vCPUs (Intel Xeon).", "r²SCAN+rVV10 single points of a cluster lifted off its slab, with the search for lower states, in the DFT code, 2 runs (2 atoms): 37 to 43 s each on 8 vCPUs (AMD EPYC).", "PBEsol points that relax a cluster, with the search for lower states (first steps chosen on PET-MAD-S v1.6.0, corrected to them), in the DFT code, 2 runs (141 to 142 atoms): 220 to 484 s each on 16 vCPUs (AMD EPYC 9755).", "rev-vdW-DF2 points that relax a cluster, with the search for lower states (first steps chosen on PET-MAD-S v1.6.0, corrected to them), in the DFT code, 2 runs (141 to 142 atoms): 343 to 1,081 s each on 16 vCPUs (AMD EPYC, AMD EPYC 9755).", "r²SCAN+rVV10 relaxation of a clean slab (140 atoms): 141 s on 16 vCPUs (AMD EPYC).", "test of whether clusters break a slab's bonds, on the learned potential PET-MAD-S v1.6.0 (144 atoms): 229 s on 4 vCPUs (Intel Xeon).", "test of whether clusters break a slab's bonds, on the learned potential PET-OMat-S v1.0.0 (144 atoms): 183 s on 4 vCPUs (Intel Xeon).", "drawing of a cluster's random starts, 14 runs (141 to 146 atoms): 3 to 5 s each on 4 vCPUs (AMD EPYC, Intel Xeon).", "PBEsol relaxation of a clean slab, 2 runs (140 atoms): 16 to 102 s each on 16 vCPUs (AMD EPYC).", "rev-vdW-DF2 relaxation of a clean slab, 2 runs (140 atoms): 31 to 101 s each on 16 vCPUs (AMD EPYC).", "r²SCAN+rVV10 single point of a clean slab, with the search for lower states, in the DFT code (140 atoms): 116 s on 16 vCPUs (AMD EPYC).", "r²SCAN+rVV10 states of a free atom in the DFT code (1 atoms): 24 s on 8 vCPUs (AMD EPYC).", "r²SCAN+rVV10 relaxation of a bulk metal in the DFT code (2 atoms): 16 s on 8 vCPUs (AMD EPYC).", "r²SCAN+rVV10 single point of a clean slab, for its band edges, in the DFT code (140 atoms): 9 s on one H200.", "PBEsol single point of a clean slab, with the search for lower states, in the DFT code (140 atoms): 68 s on 16 vCPUs (AMD EPYC).", "PBEsol states of a free atom in the DFT code (1 atoms): 13 s on 8 vCPUs (AMD EPYC).", "PBEsol relaxation of a bulk metal in the DFT code (2 atoms): 9 s on 8 vCPUs (AMD EPYC).", "rev-vdW-DF2 single point of a clean slab, with the search for lower states, in the DFT code (140 atoms): 81 s on 16 vCPUs (AMD EPYC).", "rev-vdW-DF2 states of a free atom in the DFT code (1 atoms): 20 s on 8 vCPUs (AMD EPYC).", "rev-vdW-DF2 relaxation of a bulk metal in the DFT code (2 atoms): 12 s on 8 vCPUs (AMD EPYC).", "HSE06+D3(BJ) single point of a clean slab, with the search for lower states, in the DFT code (140 atoms): 42 s on one H200.", "HSE06+D3(BJ) states of a free atom in the DFT code (1 atoms): 50 s on 8 vCPUs (AMD EPYC).", "HSE06+D3(BJ) single point of a clean slab, for its band edges, in the DFT code (140 atoms): 13 s on one H200."]}